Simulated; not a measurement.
{"formula": "ThB12H12", "space_group": "Cc", "property": "Bader charges", "method": {"name": "r²SCAN, with Bader's analysis of the density", "program": "our DFT code", "known_error": "In our tests on over 100 crystals, our DFT code's and VASP's mean charges of an element differed by 0.01 e in the median, and by about 0.3 e at most, in perchlorates, where our DFT code's match a calculation with all the electrons."}, "notes": ["Sites are numbered by element in the order of the structure's list, and are given only where an element's atoms differ by 0.05 e or more.", "A Bader charge is not an oxidation state: in a salt it's usually smaller, and in an alloy it also counts how the atoms share the space.", "Our own script averages the atoms' charges, and gives any maximum of the density on a bond between two like atoms of a non-metal or metalloid to those atoms.", "The values leave out spin–orbit coupling.", "The remaining notes are on the crystal's structure and ground state.", "r²SCAN can choose the wrong magnetic order, or give one to a crystal that really has none."], "caution": "The crystal's structure or ground state is in some doubt; see the notes after the results.", "structure": {"cell": {"a": 7.588, "b": 11.779, "c": 11.042, "beta": 92.76}, "sites": [["Th", "4a", 0, 0.1583, 0], ["B", "4a", 0.0025, 0.2559, 0.2467], ["B", "4a", 0.0907, 0.0885, 0.4881], ["B", "4a", 0.1039, 0.0354, 0.3399], ["B", "4a", 0.1455, 0.234, 0.4891], ["B", "4a", 0.1702, 0.1491, 0.248], ["B", "4a", 0.1971, 0.2717, 0.34], ["B", "4a", 0.2625, 0.1379, 0.3977], ["B", "4a", 0.3314, 0.2917, 0.8399], ["B", "4a", 0.3953, 0.4283, 0.8956], ["B", "4a", 0.4211, 0.3062, 0.9887], ["B", "4a", 0.444, 0.3885, 0.7464], ["B", "4a", 0.488, 0.1903, 0.8963], ["H", "4a", 0.1223, 0.0304, 0.5761], ["H", "4a", 0.145, 0.061, 0.8184], ["H", "4a", 0.1784, 0.2688, 0.8158], ["H", "4a", 0.2125, 0.2751, 0.5793], ["H", "4a", 0.2572, 0.134, 0.1605], ["H", "4a", 0.2873, 0.4988, 0.9198], ["H", "4a", 0.3058, 0.3416, 0.3131], ["H", "4a", 0.3364, 0.295, 0.0757], ["H", "4a", 0.3646, 0.4361, 0.6602], ["H", "4a", 0.4157, 0.1163, 0.4215], ["H", "4a", 0.4534, 0.0943, 0.9168], ["H", "4a", 0.485, 0.1841, 0.6573]], "relaxed_in": "r²SCAN", "starting_structure": "a guess, made by putting other elements into another crystal's structure, and relaxing or resizing it with learned potentials"}, "values": {"mean_charges_e": {"Th": 1.81, "B": 0.48, "H": -0.63}, "charges_of_unlike_sites_e": {"B1": 0.45, "B2": 0.42, "B3": 0.49, "B4": 0.44, "B5": 0.46, "B6": 0.4, "B7": 0.52, "B8": 0.51, "B9": 0.48, "B10": 0.59, "B11": 0.34, "B12": 0.66}, "mean_basin_volumes_Å3": {"Th": 26.7, "B": 6.6, "H": 10.3}}, "ground_state": {"method": "r²SCAN", "program": "our DFT code", "energy_above_hull_meV_per_atom": 16, "magnetic_order": "antiferromagnetic"}, "notes_on_the_results": {"notes": ["The basins leave out 7% of the cell, where the density is under 0.001 electrons per bohr³.", "The remaining notes are on the crystal's structure and ground state.", "The crystal's relaxation began in space group P31c with 50 atoms in the primitive cell, and didn't keep that symmetry.", "Against the structure on which the magnetic orders were first compared, the lowest one's relaxation strains the crystal by up to 6.1% and shifts atoms by up to 0.34 Å.", "In r²SCAN, a gap as narrow as this crystal's is often half the real one, or less."]}, "run_times": {"this_property": ["Our DFT code, r²SCAN single point with Bader charges (100 atoms, 40 k-points, spin-polarised): 3.1 min on 16 vCPUs (AMD EPYC)."]}}